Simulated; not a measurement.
{"formula": "ScZr3F15", "space_group": "R-3c", "property": "infrared spectrum", "method": {"name": "r²SCAN, from the harmonic vibrations at Γ and the Born charges", "program": "dft", "known_error": "In our tests of r²SCAN on 200 measured infrared and Raman lines of 41 crystals, half of the frequencies were within 1.6% and nine in ten within 7%, soft ones worst, but no intensity was compared with a measurement."}, "notes": ["By symmetry, the optical modes are 8A1g + 19Eg, seen in Raman spectra alone; 10A2u + 18Eu, seen in infrared spectra alone; and 8A1u + 11A2g, seen in neither.", "Only a few kinds of bond are examined in naming a mode's motion, so it may also stretch others.", "The lines are at their harmonic, transverse frequencies. Stability away from Γ wasn't calculated. Intensities are areas, averaged over directions and for a mole of the formula as it's written. A relative one has the largest as 100, and is null where symmetry forbids the line. Brackets give the direction of the field that is absorbed. Only the main shares of the kinetic energy are given.", "The remaining notes are on the crystal's structure and ground state.", "The gap of a halide in r²SCAN is typically 25 to 35% too narrow, by our tests."], "structure": {"cell": {"a": 12.08, "c": 11.095}, "sites": [["Sc", "6a", 0, 0, 0.25], ["Zr", "18e", 0.4308, 0, 0.25], ["F", "18e", 0.7088, 0, 0.25], ["F", "36f", 0.0547, 0.4783, 0.6235], ["F", "36f", 0.077, 0.1584, 0.1448]], "relaxed_in": "r²SCAN", "starting_structure": "a guess, made by putting other elements into another crystal's structure, and relaxing or resizing it with learned potentials"}, "values": {"infrared_active_lines": 28, "strongest_line_cm-1": 459, "its_intensity_km_per_mol": 3171, "total_intensity_km_per_mol": 9788, "highest_polar_longitudinal_frequency_cm-1": 651, "lines": [{"frequency_cm-1": 69, "symmetry": "A2g", "relative_intensity": null, "raman_active": false, "kinetic_energy": "F 51%, Zr 32%, Sc 17%"}, {"frequency_cm-1": 74, "symmetry": "Eg", "relative_intensity": null, "raman_active": true, "kinetic_energy": "F 60%, Zr 34%"}, {"frequency_cm-1": 84, "symmetry": "Eg", "relative_intensity": null, "raman_active": true, "kinetic_energy": "F 90%"}, {"frequency_cm-1": 85, "symmetry": "Eu (⊥ c)", "relative_intensity": 0, "raman_active": false, "kinetic_energy": "F 98%"}, {"frequency_cm-1": 87, "symmetry": "A2u (∥ c)", "relative_intensity": 0, "raman_active": false, "kinetic_energy": "F 57%, Zr 32%"}, {"frequency_cm-1": 114, "symmetry": "A1g", "relative_intensity": null, "raman_active": true, "kinetic_energy": "F 78%, Zr 22%"}, {"frequency_cm-1": 122, "symmetry": "Eg", "relative_intensity": null, "raman_active": true, "kinetic_energy": "F 75%, Zr 25%"}, {"frequency_cm-1": 123, "symmetry": "A1u", "relative_intensity": null, "raman_active": false, "kinetic_energy": "F 89%"}, {"frequency_cm-1": 125, "symmetry": "A1g", "relative_intensity": null, "raman_active": true, "kinetic_energy": "F 64%, Zr 36%"}, {"frequency_cm-1": 134, "symmetry": "Eg", "relative_intensity": null, "raman_active": true, "kinetic_energy": "F 55%, Zr 30%"}, {"frequency_cm-1": 143, "symmetry": "A2u (∥ c)", "relative_intensity": 0, "raman_active": false, "kinetic_energy": "F 66%, Zr 30%"}, {"frequency_cm-1": 148, "symmetry": "Eu (⊥ c)", "relative_intensity": 0, "raman_active": false, "kinetic_energy": "F 62%, Zr 34%"}, {"frequency_cm-1": 148, "symmetry": "A2g", "relative_intensity": null, "raman_active": false, "kinetic_energy": "F 79%, Zr 20%"}, {"frequency_cm-1": 160, "symmetry": "Eu (⊥ c)", "relative_intensity": 0, "raman_active": false, "kinetic_energy": "F 91%"}, {"frequency_cm-1": 189, "symmetry": "Eg", "relative_intensity": null, "raman_active": true, "kinetic_energy": "F 69%, Zr 24%"}, {"frequency_cm-1": 205, "symmetry": "Eu (⊥ c)", "relative_intensity": 0, "raman_active": false, "kinetic_energy": "F 91%"}, {"frequency_cm-1": 206, "symmetry": "A2g", "relative_intensity": null, "raman_active": false, "kinetic_energy": "F 93%"}, {"frequency_cm-1": 207, "symmetry": "A2u (∥ c)", "relative_intensity": 2, "raman_active": false, "kinetic_energy": "F 83%"}, {"frequency_cm-1": 208, "symmetry": "A1u", "relative_intensity": null, "raman_active": false, "kinetic_energy": "F 100%"}, {"frequency_cm-1": 211, "symmetry": "Eu (⊥ c)", "relative_intensity": 10, "raman_active": false, "kinetic_energy": "F 64%, Zr 21%, Sc 16%"}, {"frequency_cm-1": 211, "symmetry": "A2u (∥ c)", "relative_intensity": 4, "raman_active": false, "kinetic_energy": "F 71%, Zr 24%"}, {"frequency_cm-1": 212, "symmetry": "A2g", "relative_intensity": null, "raman_active": false, "kinetic_energy": "F 75%, Zr 21%"}, {"frequency_cm-1": 212, "symmetry": "Eg", "relative_intensity": null, "raman_active": true, "kinetic_energy": "F 93%"}, {"frequency_cm-1": 215, "symmetry": "A2g", "relative_intensity": null, "raman_active": false, "kinetic_energy": "F 54%, Zr 46%"}, {"frequency_cm-1": 224, "symmetry": "A1g", "relative_intensity": null, "raman_active": true, "kinetic_energy": "F 80%, Zr 20%"}, {"frequency_cm-1": 228, "symmetry": "Eg", "relative_intensity": null, "raman_active": true, "kinetic_energy": "F 85%"}, {"frequency_cm-1": 231, "symmetry": "Eu (⊥ c)", "relative_intensity": 75, "raman_active": false, "kinetic_energy": "F 62%, Zr 38%"}, {"frequency_cm-1": 232, "symmetry": "A1u", "relative_intensity": null, "raman_active": false, "kinetic_energy": "F 95%"}, {"frequency_cm-1": 245, "symmetry": "Eu (⊥ c)", "relative_intensity": 6, "raman_active": false, "kinetic_energy": "F 78%, Zr 16%"}, {"frequency_cm-1": 249, "symmetry": "A2g", "relative_intensity": null, "raman_active": false, "kinetic_energy": "F 51%, Sc 25%, Zr 24%"}, {"frequency_cm-1": 251, "symmetry": "A1g", "relative_intensity": null, "raman_active": true, "kinetic_energy": "F 86%"}, {"frequency_cm-1": 254, "symmetry": "Eu (⊥ c)", "relative_intensity": 1, "raman_active": false, "kinetic_energy": "F 92%"}, {"frequency_cm-1": 256, "symmetry": "Eg", "relative_intensity": null, "raman_active": true, "kinetic_energy": "F 86%"}, {"frequency_cm-1": 256, "symmetry": "A2u (∥ c)", "relative_intensity": 6, "raman_active": false, "kinetic_energy": "F 93%"}, {"frequency_cm-1": 261, "symmetry": "Eu (⊥ c)", "relative_intensity": 0, "raman_active": false, "kinetic_energy": "F 87%"}, {"frequency_cm-1": 265, "symmetry": "A2u (∥ c)", "relative_intensity": 34, "raman_active": false, "kinetic_energy": "F 66%, Sc 22%"}, {"frequency_cm-1": 275, "symmetry": "Eg", "relative_intensity": null, "raman_active": true, "kinetic_energy": "F 73%, Sc 19%"}, {"frequency_cm-1": 282, "symmetry": "Eg", "relative_intensity": null, "raman_active": true, "kinetic_energy": "F 85%"}, {"frequency_cm-1": 305, "symmetry": "A2g", "relative_intensity": null, "raman_active": false, "kinetic_energy": "F 83%"}, {"frequency_cm-1": 310, "symmetry": "A1u", "relative_intensity": null, "raman_active": false, "kinetic_energy": "F 99%"}, {"frequency_cm-1": 315, "symmetry": "Eu (⊥ c)", "relative_intensity": 0, "raman_active": false, "kinetic_energy": "F 66%, Zr 31%"}, {"frequency_cm-1": 317, "symmetry": "Eg", "relative_intensity": null, "raman_active": true, "kinetic_energy": "F 61%, Zr 27%", "motion": "stretches Zr–F"}, {"frequency_cm-1": 321, "symmetry": "A1g", "relative_intensity": null, "raman_active": true, "kinetic_energy": "F 100%"}, {"frequency_cm-1": 332, "symmetry": "Eu (⊥ c)", "relative_intensity": 0, "raman_active": false, "kinetic_energy": "F 64%, Zr 29%"}, {"frequency_cm-1": 333, "symmetry": "Eg", "relative_intensity": null, "raman_active": true, "kinetic_energy": "F 97%"}, {"frequency_cm-1": 355, "symmetry": "A2u (∥ c)", "relative_intensity": 2, "raman_active": false, "kinetic_energy": "F 50%, Zr 29%, Sc 21%", "motion": "stretches Zr–F"}, {"frequency_cm-1": 356, "symmetry": "A1u", "relative_intensity": null, "raman_active": false, "kinetic_energy": "Zr 82%, F 18%"}, {"frequency_cm-1": 363, "symmetry": "Eu (⊥ c)", "relative_intensity": 5, "raman_active": false, "kinetic_energy": "F 71%, Zr 23%"}, {"frequency_cm-1": 366, "symmetry": "Eg", "relative_intensity": null, "raman_active": true, "kinetic_energy": "F 68%, Zr 25%"}, {"frequency_cm-1": 379, "symmetry": "Eu (⊥ c)", "relative_intensity": 3, "raman_active": false, "kinetic_energy": "F 73%, Zr 24%"}, {"frequency_cm-1": 381, "symmetry": "Eg", "relative_intensity": null, "raman_active": true, "kinetic_energy": "F 97%", "motion": "stretches Zr–F"}, {"frequency_cm-1": 383, "symmetry": "A1u", "relative_intensity": null, "raman_active": false, "kinetic_energy": "F 100%"}, {"frequency_cm-1": 391, "symmetry": "A1g", "relative_intensity": null, "raman_active": true, "kinetic_energy": "F 99%"}, {"frequency_cm-1": 408, "symmetry": "Eg", "relative_intensity": null, "raman_active": true, "kinetic_energy": "F 59%, Zr 41%", "motion": "stretches Zr–F"}, {"frequency_cm-1": 410, "symmetry": "A2g", "relative_intensity": null, "raman_active": false, "kinetic_energy": "F 66%, Zr 31%", "motion": "stretches Zr–F"}, {"frequency_cm-1": 413, "symmetry": "Eu (⊥ c)", "relative_intensity": 2, "raman_active": false, "kinetic_energy": "F 98%", "motion": "stretches Zr–F"}, {"frequency_cm-1": 423, "symmetry": "Eg", "relative_intensity": null, "raman_active": true, "kinetic_energy": "F 95%", "motion": "stretches Zr–F"}, {"frequency_cm-1": 427, "symmetry": "A2g", "relative_intensity": null, "raman_active": false, "kinetic_energy": "F 97%", "motion": "stretches Zr–F"}, {"frequency_cm-1": 428, "symmetry": "A2u (∥ c)", "relative_intensity": 3, "raman_active": false, "kinetic_energy": "F 76%, Sc 23%", "motion": "stretches Sc–F"}, {"frequency_cm-1": 433, "symmetry": "Eu (⊥ c)", "relative_intensity": 0, "raman_active": false, "kinetic_energy": "F 95%", "motion": "stretches Zr–F"}, {"frequency_cm-1": 439, "symmetry": "A1g", "relative_intensity": null, "raman_active": true, "kinetic_energy": "F 94%", "motion": "stretches Zr–F"}, {"frequency_cm-1": 440, "symmetry": "Eg", "relative_intensity": null, "raman_active": true, "kinetic_energy": "F 84%", "motion": "stretches Zr–F"}, {"frequency_cm-1": 444, "symmetry": "Eu (⊥ c)", "relative_intensity": 2, "raman_active": false, "kinetic_energy": "F 74%, Sc 22%", "motion": "stretches Sc–F and Zr–F"}, {"frequency_cm-1": 451, "symmetry": "Eg", "relative_intensity": null, "raman_active": true, "kinetic_energy": "F 70%, Sc 21%", "motion": "stretches Sc–F and Zr–F"}, {"frequency_cm-1": 451, "symmetry": "A2u (∥ c)", "relative_intensity": 9, "raman_active": false, "kinetic_energy": "F 95%", "motion": "stretches Zr–F"}, {"frequency_cm-1": 456, "symmetry": "A2g", "relative_intensity": null, "raman_active": false, "kinetic_energy": "F 57%, Sc 32%", "motion": "stretches Sc–F"}, {"frequency_cm-1": 459, "symmetry": "Eu (⊥ c)", "relative_intensity": 100, "raman_active": false, "kinetic_energy": "F 89%", "motion": "stretches Zr–F"}, {"frequency_cm-1": 462, "symmetry": "A2u (∥ c)", "relative_intensity": 41, "raman_active": false, "kinetic_energy": "F 95%", "motion": "stretches Zr–F"}, {"frequency_cm-1": 468, "symmetry": "A2g", "relative_intensity": null, "raman_active": false, "kinetic_energy": "F 93%", "motion": "stretches Zr–F"}, {"frequency_cm-1": 522, "symmetry": "A1u", "relative_intensity": null, "raman_active": false, "kinetic_energy": "F 100%", "motion": "stretches Zr–F"}, {"frequency_cm-1": 573, "symmetry": "A1g", "relative_intensity": null, "raman_active": true, "kinetic_energy": "F 99%", "motion": "stretches Zr–F and Sc–F"}, {"frequency_cm-1": 604, "symmetry": "Eu (⊥ c)", "relative_intensity": 0, "raman_active": false, "kinetic_energy": "F 99%", "motion": "stretches Zr–F"}, {"frequency_cm-1": 624, "symmetry": "A1u", "relative_intensity": null, "raman_active": false, "kinetic_energy": "F 99%", "motion": "stretches Zr–F"}, {"frequency_cm-1": 640, "symmetry": "Eg", "relative_intensity": null, "raman_active": true, "kinetic_energy": "F 97%", "motion": "stretches Zr–F"}]}, "ground_state": {"method": "r²SCAN", "program": "dft", "energy_above_hull_meV_per_atom": 0, "magnetic_order": "none"}, "notes_on_the_results": {"notes": ["The Born charges, as means over directions and each element's atoms, are 3.97 for Sc, 5.34 for Zr and −1.33 for F. A line's dipole needn't follow from the mean Born charges, since their principal values run from −2.71 to −0.63 for F."]}, "run_times": {"this_property": ["r²SCAN DFPT Γ-point phonons, permittivity and Born charges with their ground state (38 atoms, 3×3×3 k-mesh, further k-points of its own for the field's response): 76 s on 16 vCPUs (Intel Xeon)."]}}